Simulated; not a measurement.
{"material": "P6₃/mcm Ti₅Si₃(0001) on Fm-3m Cs₂SnCl₆(111)", "family": "metals on semiconductors and insulators", "design": {"substrate": "Cs2SnCl6", "film": "Ti5Si3", "fit": 1}, "method": "One abrupt interface between two stoichiometric slabs in vacuum, at 0 K, with the film strained to the substrate. Indices are on the axes of each space group's standard setting. Each crystal was relaxed beforehand in r²SCAN+rVV10 in VASP. The learned potential PET-MAD ranked its faces and endings, and with D3 chose the arrangement, and but for magnetic metals and some other magnets set the film's thinning and inner displacements and each slab's far face, which DFT holds as they are. r²SCAN+rVV10 in our DFT code (PAW, 480 eV, dipole correction) relaxed up to 6 Å on each side of the interface, and the same atoms of each slab alone, for up to three pairs of endings. The values are those of the pair with the highest work of separation less the cost of its two cuts, which is the potential's less what the bare slabs gain in DFT. Band edges are those of the unstrained bulk crystals in HSE06, plus any spin–orbit shift from r²SCAN in VASP, lined up by the atoms' potentials in each slab's middle, and followed to the interface along any field there.", "check_against_measurements": {"summary": "The barriers were compared with published measurements on 249 pairs, whatever face was measured and with a pair's two barriers related by its measured gap, and were 0.45 eV off for electrons and 0.53 for holes (root mean square), with the largest misses on wide gaps. Their differences between two substrates under one metal beat predicting none, though for electrons only narrowly without the gaps of over 5 eV, but those between two metals on one substrate didn't: they were 0.44 eV off against 0.38, though 70% of those measured at 0.2 eV or more had the right sign. The works were compared with those of 62 pairs, mostly from liquid drops on ceramics or glass and then raised by 28% (the median by which the solid metals' calculated surface energies exceed their liquids' measured surface tensions), and were 0.76 J/m² too high on average, most of all on nitrides, SiC and diamond, and their differences were worse than predicting none (1.04 against 0.54 J/m²). The dipole is unchecked. Where two metals' barriers were calculated to differ by 0.65 eV or more, the measured difference was typically a third of that, so a ranking of metals is the calculation's, and may not hold in real contacts. The 25 electron barriers that were calculated at 0.6 eV or less, with 1.5 eV or more for holes, were 0.5 eV too low on average. About a fifth of the library was added after this comparison: most of its magnets, ordered alloys and semimetals, every crystal of over 24 atoms, and those with Pr, Nd or a noble gas. Eleven electron barriers with those metals, seven of them Cr's, were then 0.77 eV off, or 0.43 without Cr on BN, which was 2.2 eV too low. Three more were stopped unfinished.", "properties": {"electron barrier": {"bar": "missed, with an error in a change of substrate of 0.63 eV, against a bar of 0.40 and 1.31 for predicting no change", "least_change_taken_as_resolved": "0.65 eV"}, "hole barrier": {"bar": "missed, with an error in a change of substrate of 0.80 eV, against a bar of 0.40 and 1.71 for predicting no change", "least_change_taken_as_resolved": "0.8 eV"}}, "failed": {"a barrier's change between two metals on one substrate": "an error of 0.44 eV, against a bar of 0.40 and 0.38 for predicting no change", "work of separation": "an error in a change of 1.04 J/m², against a bar of 0.45 and 0.54 for predicting no change"}}, "known_limit": "Against measurements of liquid metals on crystals with a gap, this method's works of separation did worse than predicting no change. They are those of ideal, clean faces, and can be many times the measured ones, above all on diamond, SiC and nitrides. Our DFT code often warns that a k-mesh, which is shifted off Γ, lacks the crystal's symmetry. For 107 bulk crystals with that warning, the HSE06 gaps were within 0.1 eV of VASP's. Its effect on the slabs is untested.", "warnings": ["Nothing tests how far the two crystals would react in time, or whether this interface could be grown. Other faces, endings or oxygen contents can give very different values."], "caution": "Some of these results are doubtful; see the notes after them.", "substrate": {"formula": "Cs2SnCl6", "space_group": "Fm-3m", "lattice_lengths_A": [10.288, 10.288, 10.288], "face": "(111)", "cells_in_the_ending": 1, "outer_planes_before_relaxing": "CsCl₃, Sn at 1.5 Å, CsCl₃ at 2.9 Å", "on_the_relaxed_bare_face": "each element's outermost atom lies at a depth of 0.0 Å for Cl, 0.0 Å for Cs and 1.4 Å for Sn", "hse06_gap_eV": 3.92, "r2scan_rvv10_gap_without_spin_orbit_coupling_eV": 3.06, "spin_orbit_coupling_included": true, "bare_ionisation_energy_eV": 7.65, "bare_electron_affinity_eV": 3.73}, "film": {"formula": "Ti5Si3", "space_group": "P6_3/mcm", "lattice_lengths_A": [7.44, 7.44, 5.104], "face": "(0001)", "cells_in_the_ending": 1, "outer_planes_before_relaxing": "Ti₂, Ti₃Si₃ at 1.3 Å, Ti₂ at 2.6 Å", "on_the_relaxed_bare_face": "each element's outermost atom lies at a depth of 0.0 Å for Ti and 1.2 Å for Si", "note": "The lattice lengths are the unstrained crystal's, and the bare levels the strained film's.", "bare_work_function_eV": 2.81}, "fit": "1 cell of Ti₅Si₃(0001) on 1 of Cs₂SnCl₆(111), with [2-1-10] along [10-1], in 45.8 Å² and 76 atoms; the film is strained by −2.2% and −2.2% in the plane and +1.1% along its normal", "values": {"electron_barrier_eV": 0.34, "hole_barrier_eV": 3.58, "work_of_separation_J_per_m2": 1.92, "shortest_distance_across_A": 2.36, "interface_dipole_eV": -1.26}, "standard_errors": {"electron_barrier_eV": 0.2, "hole_barrier_eV": 0.2, "interface_dipole_eV": 0.2}, "definitions": {"electron_barrier_eV": "The substrate's conduction edge less the Fermi level.", "hole_barrier_eV": "The Fermi level less the substrate's valence edge.", "work_of_separation_J_per_m2": "The energy to part the interface into two relaxed slabs, with the film still strained.", "shortest_distance_across_A": "The shortest distance between an atom of the substrate and one of the film.", "interface_dipole_eV": "How far joining raises the film's levels against the substrate's, from where a common vacuum level puts them.", "standard_errors": "Rough allowances for tied endings, a field in a slab, charge in r²SCAN's bands or a semimetal's gap on the k-mesh. They aren't statistical, and leave out the method's own error."}, "search": ["the learned potential PET-MAD, with D3's dispersion, relaxed 32 placings of 3 pairs of endings, and has a work of separation of 2.04 J/m² for this one", "Cs₂SnCl₆ ends, before relaxing and in one cell of its face, in CsCl₃, Sn at 1.5 Å, CsCl₃ at 2.9 Å", "Ti₅Si₃ ends, before relaxing and in one cell of its face, in Ti₂, Ti₃Si₃ at 1.3 Å, Ti₂ at 2.6 Å"], "other_endings": ["in the same DFT with Ti₅Si₃ ending in Ti, Ti₃Si₃ at 1.3 Å, Ti₂ at 2.6 Å (the cut goes through a plane of Ti₂, and leaves it partly filled, with Ti), which ranks 0.21 J/m² behind: electron barrier −0.14 eV, hole barrier 4.06 eV, dipole −0.45 eV and work of separation 1.76 J/m², with a bare work function of 3.15 eV for Ti₅Si₃ and Ti–Cl nearest across (its joined cell's furthest atom, of Cl, moved 1.66 Å; less sure, for charge in r²SCAN's own bands, a negative barrier, a rearranged joined cell and the start of a reaction or of mixing)", "in the same DFT with Ti₅Si₃ ending in Ti₃Si₃, Ti₂ at 1.3 Å, Ti₃Si₃ at 2.6 Å, which ranks 0.59 J/m² behind: electron barrier 0.21 eV, hole barrier 3.71 eV, dipole +0.48 eV and work of separation 1.30 J/m², with a bare work function of 4.42 eV for Ti₅Si₃ and Ti–Cl nearest across (its joined cell's furthest atom, of Cl, moved 1.89 Å; less sure, for charge in r²SCAN's own bands, a rearranged joined cell and the start of a reaction or of mixing)"], "bonding": "shortest distance across 2.36 Å (Ti–Cl, the film's atom first); contacts within 1.17 times their covalent radii and 0.7 Å of both atoms' shortest: Ti–Cl 10.9 per nm² at 2.36–2.63 Å, Ti–Cs 2.2 per nm² at 4.64 Å", "structure": {"cell_A": [[7.274, 0.0, 0.0], [-3.637, 6.3, 0.0], [0.0, 0.0, 50.4]], "symbols": "Cs Cl Cl Cl Sn Cl Cl Cl Cs Cs Cl Cl Cl Sn Cl Cl Cl Cs Cs Cl Cl Cl Sn Cl Cl Cl Cs Cs Cl Cl Cl Sn Cl Cl Cl Cs Ti Ti Ti Si Si Si Ti Ti Ti Ti Ti Si Si Si Ti Ti Ti Ti Ti Si Si Si Ti Ti Ti Ti Ti Si Si Si Ti Ti Ti Ti Ti Si Si Si Ti Ti", "substrate_atoms": 36, "positions_from_the_learned_potential_A": [[-0.0, 4.2, 7.52], [5.53, 1.0, 7.54], [3.63, 4.29, 7.54], [1.73, 1.01, 7.54], [7.27, 0.0, 8.94], [-1.91, 5.3, 10.37], [-0.0, 2.0, 10.37], [1.91, 5.3, 10.37], [3.64, 2.1, 10.47], [-0.0, 0.0, 13.44], [1.9, 3.1, 13.51], [3.64, 0.1, 13.51], [5.37, 3.1, 13.51], [3.64, 2.1, 14.93], [5.37, 1.1, 16.34], [3.64, 4.1, 16.34], [1.9, 1.1, 16.34], [-0.0, 4.2, 16.41], [3.64, 2.1, 19.38], [-1.73, 5.2, 19.45], [-0.0, 2.2, 19.45], [1.73, 5.2, 19.45], [0.0, 4.2, 20.87], [1.73, 3.2, 22.28], [-0.0, 6.2, 22.28], [-1.73, 3.2, 22.28], [-0.0, 0.0, 22.35], [-0.01, 4.18, 25.21], [5.46, 1.04, 25.3], [3.62, 4.19, 25.65], [1.78, 0.98, 25.77], [7.09, 0.02, 26.96], [-1.72, 5.25, 29.07], [0.64, 2.66, 29.01], [2.18, 5.52, 30.22], [3.99, 2.02, 28.33], [2.85, 1.3, 42.77], [5.49, 2.82, 42.77], [1.85, 6.07, 42.77], [0.18, 1.29, 42.88], [-0.46, 5.13, 42.87], [3.18, 3.76, 42.87], [-2.67, 5.49, 41.76], [0.97, 3.39, 41.76], [6.41, 1.29, 40.32], [0.07, 6.03, 40.32], [3.71, 2.85, 40.32], [1.73, 1.29, 40.35], [-1.23, 3.78, 40.36], [2.41, 5.1, 40.35], [0.97, 3.39, 39.06], [-2.67, 5.49, 39.06], [2.81, 1.29, 37.77], [5.5, 2.85, 37.78], [1.87, 6.04, 37.77], [0.2, 1.29, 37.77], [-0.46, 5.11, 37.77], [3.17, 3.78, 37.78], [-2.68, 5.49, 36.49], [0.98, 3.4, 36.49], [6.42, 1.29, 35.17], [0.07, 6.02, 35.17], [3.71, 2.85, 35.2], [1.74, 1.29, 35.24], [-1.23, 3.77, 35.23], [2.41, 5.1, 35.18], [0.97, 3.38, 33.88], [-2.66, 5.49, 33.87], [2.82, 1.26, 32.81], [5.53, 2.82, 32.8], [1.88, 6.02, 32.66], [0.25, 1.29, 32.54], [-0.48, 5.07, 32.56], [3.2, 3.72, 32.62], [-2.68, 5.47, 31.21], [0.98, 3.42, 31.2]], "relaxed_positions_A": [[-0.0, 4.2, 7.52], [5.53, 1.0, 7.54], [3.63, 4.29, 7.54], [1.73, 1.01, 7.54], [7.27, 0.0, 8.94], [-1.91, 5.3, 10.37], [-0.0, 2.0, 10.37], [1.91, 5.3, 10.37], [3.64, 2.1, 10.47], [0.0, 0.0, 13.44], [1.9, 3.1, 13.51], [3.64, 0.1, 13.51], [5.37, 3.1, 13.51], [3.64, 2.1, 14.93], [5.37, 1.1, 16.34], [3.64, 4.1, 16.34], [1.9, 1.1, 16.34], [0.0, 4.2, 16.41], [3.64, 2.1, 19.38], [-1.73, 5.2, 19.45], [0.0, 2.2, 19.45], [1.73, 5.2, 19.45], [0.0, 4.2, 20.87], [1.73, 3.2, 22.28], [0.0, 6.2, 22.28], [-1.73, 3.2, 22.28], [0.0, 0.0, 22.35], [-0.01, 4.17, 25.29], [5.46, 1.05, 25.25], [3.63, 4.2, 25.63], [1.77, 0.98, 25.71], [7.1, 0.03, 26.94], [-1.74, 5.31, 28.98], [0.63, 2.72, 28.91], [2.18, 5.52, 30.19], [4.0, 1.97, 28.37], [2.85, 1.3, 42.74], [5.49, 2.82, 42.75], [1.86, 6.07, 42.74], [0.19, 1.3, 42.85], [-0.45, 5.13, 42.85], [3.18, 3.76, 42.85], [-2.67, 5.5, 41.74], [0.97, 3.39, 41.74], [6.41, 1.29, 40.3], [0.07, 6.03, 40.29], [3.71, 2.85, 40.29], [1.74, 1.29, 40.33], [-1.23, 3.78, 40.33], [2.41, 5.11, 40.33], [0.97, 3.39, 39.04], [-2.67, 5.49, 39.04], [2.81, 1.29, 37.75], [5.5, 2.85, 37.75], [1.87, 6.04, 37.75], [0.2, 1.29, 37.75], [-0.46, 5.11, 37.75], [3.17, 3.78, 37.75], [-2.68, 5.49, 36.46], [0.98, 3.4, 36.46], [6.42, 1.29, 35.17], [0.07, 6.02, 35.17], [3.71, 2.86, 35.19], [1.75, 1.29, 35.21], [-1.23, 3.77, 35.21], [2.41, 5.11, 35.13], [0.97, 3.37, 33.85], [-2.65, 5.5, 33.85], [2.8, 1.25, 32.79], [5.55, 2.84, 32.79], [1.89, 6.01, 32.62], [0.23, 1.28, 32.47], [-0.47, 5.08, 32.5], [3.21, 3.71, 32.6], [-2.65, 5.47, 31.16], [0.98, 3.39, 31.14]], "largest_force_eV_per_A": 0.016}, "notes_on_the_results": {"warnings": ["The Fermi level has reached r²SCAN's own conduction band, whose carriers hold it back, so the barriers are less sure. The edges are read just behind the relaxed atoms.", "The joined cell has rearranged, moving an atom of Cl in Cs₂SnCl₆ by 2.0 Å, and another search could end elsewhere.", "The crystals have begun to react or mix, and the values include that. These atoms have lost at least half of their shortest bonds to their own crystal, and are bonded to the other: 2 Cl of Cs₂SnCl₆ (from Sn to Ti)."]}, "run_times": ["structure search with the learned potential PET-MAD and D3 (76 atoms): 175 s on 16 vCPUs (Intel Xeon).", "r²SCAN+rVV10 potentials and edges of a bulk crystal in our DFT code (9 atoms): 6 s on 16 vCPUs (AMD EPYC).", "HSE06 band edges of a bulk crystal in our DFT code (9 atoms): 10 s on 16 vCPUs (AMD EPYC).", "r²SCAN+rVV10 relaxation of a slab in our DFT code, 7 runs (36 to 76 atoms): 40 to 467 s each on 16 vCPUs (AMD EPYC, Intel Xeon).", "r²SCAN+rVV10 single point of a slab in our DFT code, 7 runs (36 to 76 atoms): 37 to 564 s each on 16 vCPUs (AMD EPYC, Intel Xeon)."]}